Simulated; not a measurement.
{"formula": "CsRb2At3", "space_group": "P-3m1", "property": "orbital make-up of the electronic states", "method": {"name": "r²SCAN+rVV10, with Löwdin's projections of the states", "program": "our DFT code", "known_error": "In our tests on 61 crystals, our DFT code and VASP agreed within 0.05 eV on a centre and 1 point on a share nine times in ten, but another choice of orbitals often changes a share by 10 to 60% of itself, and typically moves a centre by 0.1 eV, or by 0.3 for an early metal's d and 0.7 for a metal's p."}, "notes": ["Our DFT code projects the states on free atoms' orbitals, made orthogonal by Löwdin's method, and our own script averages over energy, so counts and shares are approximate.", "A shell's centre is the mean energy of the middle 80% of its filled states, over all its element's atoms, and its marks are the means around their 10% and 90% points. Its count includes its share of the bonds, so a formally empty shell has one too.", "Energies are from the valence-band top, and states are counted down to −17 eV. A shell may have gaps between its marks, so its centre is a mean and needn't be a level. Weight in a distant band can pull a mark far out, and the centre too.", "The shares of the highest filled and the lowest empty state are means over any states that are degenerate with them. Those within 0.3 eV can differ, since a flatter band nearby can outweigh that state.", "The empty d shell of Cs isn't projected on, so the other atoms' shares take in part of that weight.", "These states are calculated without spin–orbit coupling, which would split At 6p, Cs 5p and Rb 4p.", "The remaining notes are on the crystal's structure and ground state.", "Nearly all the compounds of At from which the hull is built are copies of like elements' compounds, so a missing competing phase is likelier than usual.", "Spin–orbit coupling, left out unless a result names it, is strong in At. In our r²SCAN tests it raised four astatides' formation energies by 0.2 eV per At atom, lowered KAtF₄'s by as much, and narrowed the astatides' gaps by up to 0.9 eV.", "The gap in r²SCAN+rVV10 is typically 20 to 30% too narrow, by our tests.", "With spin–orbit coupling a gap in r²SCAN+rVV10 is usually too narrow, so it needn't be nearer the real one than the gap without."], "caution": "Some of these results are doubtful; see the notes after them.", "structure": {"cell": {"a": 5.36, "c": 13.176}, "sites": [["Cs", "1a", 0, 0, 0], ["Rb", "2d", "1/3", "2/3", 0.3397], ["At", "1b", 0, 0, 0.5], ["At", "2d", "1/3", "2/3", 0.8204]], "relaxed_in": "r²SCAN+rVV10", "starting_structure": "a guess, made by putting other elements into another crystal's structure, with its cell estimated from like compounds, by learned potentials and a fit to DFT's volumes"}, "values": {"filled_shells": {"Cs 5p": {"electrons_per_atom": 6.0, "centre_eV": -7.27, "lower_mark_eV": -7.3, "upper_mark_eV": -7.2}, "Rb 4p": {"electrons_per_atom": 6.0, "centre_eV": -9.8, "lower_mark_eV": -9.8, "upper_mark_eV": -9.8}, "At 6p": {"electrons_per_atom": 5.7, "centre_eV": -0.46, "lower_mark_eV": -0.9, "upper_mark_eV": -0.2}}, "shares_within_0.3_eV_of_the_valence_band_top_percent": {"At 6p": 98, "the rest": 2}, "shares_within_0.3_eV_of_the_conduction_band_bottom_percent": {"At 6p": 3, "the rest": 97}, "shares_of_the_highest_filled_state_percent": {"At 6p": 99, "the rest": 1}, "shares_of_the_lowest_empty_state_percent": {"the rest": 100}}, "ground_state": {"method": "r²SCAN+rVV10", "program": "our DFT code", "energy_above_hull_meV_per_atom": 16, "magnetic_order": "none"}, "notes_on_the_results": {"notes": ["The highest energy at which Cs 5p holds most of the states is −7.19 eV, and the next band begins 6.05 eV above that. The highest energy at which Rb 4p holds most of the states is −9.74 eV, and the next band begins 2.35 eV above that.", "The rest of the states lies in shells that aren't named, such as most elements' outer s, or in no orbital, as between the atoms. At the conduction-band bottom it is so large that the named shells are a poor description. Most metals' empty p shells aren't projected on, so their neighbours' counts and shares take in part of that weight."]}, "run_times": {"this_property": ["Our DFT code, r²SCAN+rVV10 single point with density of states (6 atoms, 108 k-points, 720-point k-mesh for the density of states): 17 s on 16 vCPUs (Intel Xeon)."]}}